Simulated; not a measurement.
{"formula": "CuGa5S8", "space_group": "C2", "property": "band gap", "method": {"name": "HSE06, without phonons or spin–orbit coupling, but for the values that name the coupling", "program": "dft", "known_error": "In our tests on 80 compounds of Cu or Ag, HSE06 missed the measured gap by 0.35 eV on average, and was usually too narrow."}, "structure": {"cell": {"a": 7.456, "b": 10.42, "c": 7.452, "beta": 90.22}, "sites": [["Cu", "2a", 0, 0, 0], ["Ga", "2a", 0, 0.5124, 0], ["Ga", "2b", 0, 0.5002, 0.5], ["Ga", "2b", 0, 0.9876, 0.5], ["Ga", "4c", 0.2368, 0.7505, 0.2433], ["S", "4c", 0.0011, 0.3717, 0.2482], ["S", "4c", 0.012, 0.8708, 0.7521], ["S", "4c", 0.2472, 0.1271, 0.4948], ["S", "4c", 0.2471, 0.1297, 0.006]], "relaxed_in": "r²SCAN", "starting_structure": "a guess, made by putting other elements into another crystal's structure, and relaxing or resizing it with learned potentials"}, "values": {"band_gap_eV": 2.09, "gap_type": "direct", "valence_top_at": "Γ", "conduction_bottom_at": "Γ", "least_direct_gap_eV": 2.09, "band_gap_with_spin_orbit_eV": 2.08}, "measured": ["Measured on CuGa5S8 (amorphous): band gap 2.0 eV (film, spray pyrolysis)."], "ground_state": {"method": "r²SCAN", "program": "dft", "energy_above_hull_meV_per_atom": 0, "band_gap_eV": 1.23, "magnetic_order": "none"}, "notes_on_the_results": {"notes": ["The gap with spin–orbit coupling is HSE06's, less the 0.01 eV that the coupling takes from the gap in r²SCAN on this structure."]}, "run_times": {"this_property": ["HSE06 single point with band energies (14 atoms, 63 k-points, bands at 5 k-points): 79 s on 16 vCPUs (AMD EPYC).", "r²SCAN+SOC single point with band energies (14 atoms, 36 k-points, with a search for the band edges over many further k-points): 66 s on 16 vCPUs (AMD EPYC).", "Together these used 39 vCPU-minutes.", "Of these, the runs added for a study of the band edges with spin–orbit coupling (methods run: r²SCAN+SOC) used 18 vCPU-minutes.", "A calculation may also rest on runs that weren't added for it."]}}